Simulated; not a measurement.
{"material": "Pca2₁ ZrO₂(110) on F-43m CuCl(110)", "family": "junctions of semiconductors and insulators", "design": {"substrate": "CuCl", "film": "ZrO2 Pca2_1", "fit": 1}, "method": "One abrupt interface between two stoichiometric slabs in vacuum, at 0 K, with the film strained to the substrate. Each crystal was relaxed beforehand in r²SCAN+rVV10 in VASP. The learned potential PET-MAD ranked its faces and endings, and with D3 chose the arrangement, and but for a ferromagnet set the film's thinning and inner displacements and each slab's far face, which DFT holds as they are. r²SCAN+rVV10 in our DFT code (PAW, 480 eV, dipole correction) relaxed up to 6 Å on each side of the interface, and the same atoms of each slab alone, for up to three pairs of endings. The values are those of the pair with the highest work of separation less what its two cuts cost in the potential. Band edges are those of the unstrained bulk crystals in HSE06, plus any spin–orbit shift from r²SCAN in VASP, lined up by the atoms' potentials in each slab's middle, and followed to the interface along any field there.", "check_against_measurements": {"summary": "The valence offsets were compared with published measurements on 103 pairs, whatever face was measured, and the conduction offsets on 40, many of them derived from measured gaps. They were 0.91 and 0.93 eV off (root mean square). Half of the valence offsets were within 0.38 eV, but 19 missed by over 1 eV, and the worst by 3.9 eV. Sorted afterwards, those with a face that is said to be made neutral by a partly filled plane, or with a warning of a field, did no better than predicting no change, and those with a gap of over 6 eV were about 1.2 eV off. The work and the dipole are unchecked. About a fifth of the library was added after this comparison: most of its magnets, ordered alloys and semimetals, every crystal of over 24 atoms, and those with Pr, Nd or a noble gas.", "properties": {"valence offset": {"bar": "missed, with a mean error in a change of 0.92 eV, against a bar of 0.35 and 1.76 for predicting no change", "least_change_taken_as_resolved": "0.95 eV"}, "conduction offset": {"bar": "missed, with a mean error in a change of 0.70 eV, against a bar of 0.35 and 1.42 for predicting no change", "least_change_taken_as_resolved": "0.95 eV"}}}, "warnings": ["Nothing tests whether the two crystals would react, or whether this interface could be grown. Other faces, endings or oxygen contents can give very different values."], "caution": "Some of these results are doubtful; see the notes after them.", "substrate": {"formula": "CuCl", "space_group": "F-43m", "lattice_lengths_A": [5.329, 5.329, 5.329], "face": "(110)", "cells_in_the_ending": 1, "outer_planes_before_relaxing": "CuCl, CuCl at 1.9 Å", "hse06_gap_eV": 2.36, "spin_orbit_coupling_included": true, "bare_ionisation_energy_eV": 5.84, "bare_electron_affinity_eV": 3.47}, "film": {"formula": "ZrO2", "space_group": "Pca2_1", "lattice_lengths_A": [5.272, 5.064, 5.085], "face": "(110)", "cells_in_the_ending": 1, "outer_planes_before_relaxing": "ZrO₃, Zr at 0.4 Å, O at 0.9 Å, O at 1.3 Å", "hse06_gap_eV": 5.5, "spin_orbit_coupling_included": true, "bare_ionisation_energy_eV": 7.13, "bare_electron_affinity_eV": 1.63}, "fit": "1 cell of ZrO₂(110) on 2 of CuCl(110), with [001] along [001], in 40.2 Å² and 108 atoms; the film is strained by +4.8% and +3.1% in the plane and −2.2% along its normal", "values": {"valence_offset_eV": -2.28, "conduction_offset_eV": 0.86, "work_of_separation_J_per_m2": 1.1, "shortest_distance_across_A": 1.86, "interface_dipole_eV": -0.98, "alignment": "straddling (type I), with the lower conduction edge in CuCl and the higher valence edge in CuCl"}, "standard_errors": {}, "definitions": {"valence_offset_eV": "The film's valence edge less the substrate's.", "conduction_offset_eV": "The film's conduction edge less the substrate's.", "work_of_separation_J_per_m2": "The energy to part the interface into two relaxed slabs, with the film still strained.", "shortest_distance_across_A": "The shortest distance between an atom of the substrate and one of the film.", "interface_dipole_eV": "How far joining raises the film's levels against the substrate's, from where a common vacuum level puts them."}, "search": ["the learned potential PET-MAD, with D3's dispersion, relaxed 32 placings of 2 pairs of endings, and has a work of separation of 1.12 J/m² for this one", "CuCl ends, before relaxing and in one cell of its face, in CuCl, CuCl at 1.9 Å", "ZrO₂ ends, before relaxing and in one cell of its face, in ZrO₃, Zr at 0.4 Å, O at 0.9 Å, O at 1.3 Å"], "other_endings": ["in the same DFT with ZrO₂ ending in O, Zr₂O at 0.6 Å, O₂ at 0.9 Å, ZrO₃ at 2.4 Å, which ranks 0.26 J/m² behind: valence offset −2.95 eV, conduction offset +0.19 eV, dipole −1.08 eV and work of separation 0.97 J/m²"], "bonding": "shortest distance across 1.86 Å (O–Cu, the film's atom first); contacts within 1.17 times their covalent radii and 0.7 Å of both atoms' shortest: O–Cu 5.0 per nm² at 1.86–1.87 Å, Zr–Cl 5.0 per nm² at 2.54–2.58 Å", "structure": {"cell_A": [[0.0, 5.329, 0.0], [-7.537, 0.0, 0.0], [0.0, 0.0, 53.76]], "symbols": "Cu Cl Cu Cl Cu Cl Cu Cl Cu Cl Cu Cl Cu Cl Cu Cl Cu Cl Cu Cl Cu Cl Cu Cl Cu Cl Cu Cl Cu Cl Cu Cl Cu Cl Cu Cl Cu Cl Cu Cl Cu Cl Cu Cl Cu Cl Cu Cl O O O Zr Zr O O Zr Zr O O O O O O Zr Zr O O Zr Zr O O O O O O Zr Zr O O Zr Zr O O O O O O Zr Zr O O Zr Zr O O O O O O Zr Zr O O Zr Zr O O O", "substrate_atoms": 48, "positions_from_the_learned_potential_A": [[-1.87, 2.87, 8.37], [-3.76, 3.62, 7.31], [-3.75, 4.48, 9.34], [-1.88, 0.84, 9.45], [-1.89, 2.54, 10.91], [-3.77, 3.78, 11.48], [-3.77, 0.0, 13.17], [-1.88, 1.33, 13.17], [-1.88, 2.66, 15.05], [-3.77, 4.0, 15.05], [-3.77, 0.0, 16.94], [-1.88, 1.33, 16.94], [-1.88, 2.66, 18.82], [-3.77, 4.0, 18.82], [-3.77, 0.0, 20.7], [-1.88, 1.33, 20.7], [-1.88, 2.66, 22.59], [-3.77, 4.0, 22.59], [-3.86, 0.46, 23.96], [-1.91, 1.4, 24.49], [-2.14, 2.87, 26.66], [-3.89, 4.17, 26.4], [-3.69, 3.58, 28.56], [-1.79, 1.1, 27.89], [-5.64, 2.87, 8.37], [-7.52, 3.62, 7.31], [-7.52, 4.48, 9.34], [-5.65, 0.84, 9.45], [-5.66, 2.54, 10.91], [-0.0, 3.78, 11.48], [0.0, 0.0, 13.17], [-5.65, 1.33, 13.17], [-5.65, 2.66, 15.05], [0.0, 4.0, 15.05], [0.0, 0.0, 16.94], [-5.65, 1.33, 16.94], [-5.65, 2.66, 18.82], [0.0, 4.0, 18.82], [0.0, 0.0, 20.7], [-5.65, 1.33, 20.7], [-5.65, 2.66, 22.59], [0.0, 4.0, 22.59], [-0.04, 0.08, 24.44], [-5.75, 1.42, 24.51], [-5.63, 2.93, 27.05], [-0.04, 3.83, 26.15], [-0.46, 4.21, 28.25], [-5.88, 0.95, 27.97], [-1.19, 4.95, 46.44], [-4.23, 2.06, 46.45], [-1.35, 2.47, 46.16], [-7.15, 3.77, 45.95], [-3.07, 3.6, 45.95], [-5.2, 4.64, 45.93], [-6.69, 1.9, 45.13], [-1.24, 1.04, 44.71], [-4.84, 1.07, 44.78], [-2.97, 5.1, 44.45], [-7.51, 4.61, 44.23], [-3.12, 2.44, 44.24], [-5.13, 5.1, 42.94], [-0.69, 1.88, 42.91], [-5.33, 2.46, 42.68], [-3.43, 3.8, 42.59], [-7.02, 3.7, 42.44], [-1.58, 4.55, 42.07], [-3.11, 1.87, 41.54], [-5.16, 1.07, 41.1], [-1.29, 1.11, 40.99], [-6.88, 5.1, 40.89], [-3.99, 4.56, 40.73], [-7.09, 2.43, 40.7], [-1.53, 5.08, 39.34], [-4.63, 1.89, 39.32], [-1.74, 2.43, 39.16], [-7.34, 3.77, 39.06], [-3.46, 3.74, 38.94], [-5.51, 4.54, 38.5], [-7.03, 1.87, 37.97], [-1.54, 1.07, 37.53], [-5.21, 1.11, 37.42], [-3.26, 5.1, 37.32], [-0.38, 4.56, 37.16], [-3.47, 2.43, 37.13], [-5.45, 5.08, 35.77], [-1.01, 1.89, 35.75], [-5.66, 2.43, 35.58], [-3.72, 3.77, 35.49], [-7.38, 3.74, 35.37], [-1.89, 4.54, 34.93], [-3.43, 1.89, 34.4], [-5.51, 1.06, 34.01], [-1.59, 1.11, 33.88], [-7.19, 5.08, 33.75], [-4.31, 4.58, 33.57], [-7.41, 2.41, 33.55], [-1.84, 5.09, 32.22], [-5.01, 1.97, 32.22], [-2.04, 2.42, 32.06], [-0.14, 3.72, 31.83], [-3.73, 3.72, 31.81], [-5.86, 4.56, 31.32], [-7.38, 1.88, 30.69], [-1.89, 1.0, 30.47], [-5.44, 1.06, 30.46], [-3.64, 5.14, 30.31], [-0.83, 4.54, 30.04], [-3.75, 2.37, 30.05]], "relaxed_positions_A": [[-1.87, 2.87, 8.37], [-3.76, 3.62, 7.31], [-3.75, 4.48, 9.34], [-1.88, 0.84, 9.45], [-1.89, 2.54, 10.91], [-3.77, 3.78, 11.48], [-3.77, 0.0, 13.17], [-1.88, 1.33, 13.17], [-1.88, 2.66, 15.05], [-3.77, 4.0, 15.05], [-3.77, 0.0, 16.94], [-1.88, 1.33, 16.94], [-1.88, 2.66, 18.82], [-3.77, 4.0, 18.82], [-3.77, 0.0, 20.7], [-1.88, 1.33, 20.7], [-1.88, 2.66, 22.59], [-3.77, 4.0, 22.59], [-3.83, 0.53, 23.85], [-1.89, 1.4, 24.5], [-2.05, 2.86, 26.63], [-3.91, 4.07, 26.33], [-3.79, 3.37, 28.41], [-1.87, 1.05, 27.91], [-5.64, 2.87, 8.37], [-7.52, 3.62, 7.31], [-7.52, 4.48, 9.34], [-5.65, 0.84, 9.45], [-5.66, 2.54, 10.91], [-0.0, 3.78, 11.48], [0.0, 0.0, 13.17], [-5.65, 1.33, 13.17], [-5.65, 2.66, 15.05], [0.0, 4.0, 15.05], [0.0, 0.0, 16.94], [-5.65, 1.33, 16.94], [-5.65, 2.66, 18.82], [0.0, 4.0, 18.82], [0.0, 0.0, 20.7], [-5.65, 1.33, 20.7], [-5.65, 2.66, 22.59], [0.0, 4.0, 22.59], [-0.04, 0.07, 24.44], [-5.74, 1.42, 24.52], [-5.65, 2.7, 26.86], [-0.02, 3.83, 26.16], [-0.46, 4.21, 28.26], [-5.91, 0.82, 28.0], [-1.17, 4.98, 46.47], [-4.21, 2.1, 46.48], [-1.34, 2.5, 46.19], [-7.13, 3.8, 45.98], [-3.05, 3.63, 45.97], [-5.19, 4.67, 45.96], [-6.67, 1.93, 45.15], [-1.22, 1.07, 44.74], [-4.83, 1.1, 44.8], [-2.96, 5.13, 44.47], [-7.49, 4.64, 44.25], [-3.1, 2.47, 44.26], [-5.11, 5.13, 42.96], [-0.67, 1.91, 42.93], [-5.32, 2.5, 42.7], [-3.41, 3.83, 42.62], [-7.0, 3.74, 42.47], [-1.57, 4.58, 42.1], [-3.1, 1.9, 41.57], [-5.14, 1.1, 41.13], [-1.27, 1.14, 41.01], [-6.87, 5.13, 40.92], [-3.98, 4.59, 40.75], [-7.08, 2.46, 40.73], [-1.52, 5.11, 39.37], [-4.61, 1.92, 39.34], [-1.72, 2.46, 39.18], [-7.32, 3.8, 39.09], [-3.44, 3.77, 38.97], [-5.49, 4.57, 38.53], [-7.02, 1.9, 38.0], [-1.53, 1.1, 37.56], [-5.19, 1.14, 37.44], [-3.25, 5.13, 37.35], [-0.36, 4.59, 37.18], [-3.46, 2.46, 37.16], [-5.44, 5.11, 35.8], [-0.99, 1.92, 35.77], [-5.64, 2.46, 35.61], [-3.7, 3.8, 35.52], [-7.36, 3.77, 35.4], [-1.88, 4.57, 34.96], [-3.41, 1.93, 34.43], [-5.48, 1.09, 34.02], [-1.58, 1.14, 33.89], [-7.16, 5.13, 33.8], [-4.28, 4.63, 33.59], [-7.41, 2.45, 33.57], [-1.78, 5.11, 32.25], [-5.02, 2.03, 32.25], [-2.05, 2.43, 32.07], [-0.12, 3.74, 31.85], [-3.72, 3.76, 31.82], [-5.86, 4.61, 31.34], [-7.37, 1.91, 30.71], [-1.85, 1.01, 30.49], [-5.42, 1.1, 30.48], [-3.62, 5.25, 30.43], [-0.83, 4.54, 30.06], [-3.79, 2.46, 30.05]], "largest_force_eV_per_A": 0.055}, "notes_on_the_results": {"known_limit": "The crystals have begun to react or mix, which the values include, where atoms have lost at least half of their shortest bonds to their own crystal and are bonded to the other: 1 Cu of CuCl (from Cl to O). Where a line on other endings gives only their values, their warnings weren't printed. Such an ending may have a field, charge in its bands, next to no gap or rearranged atoms, as about half of those in a test of junctions did. Our DFT code often warns that a k-mesh, which is shifted off Γ, lacks the crystal's symmetry. For 107 bulk crystals with that warning, the HSE06 gaps were within 0.1 eV of VASP's. Its effect on the slabs is untested.", "warnings": ["In the slab of ZrO₂, the elements' potentials have shifted from the bulk's by amounts that differ by 0.26 eV, and their mean places its edges.", "The interface has rearranged, moving an atom of Cu in CuCl by 2.0 Å. The work includes that, and another search could end elsewhere."]}, "run_times": ["structure search with the learned potential PET-MAD and D3 (108 atoms): 222 s on 16 vCPUs (Intel Xeon).", "r²SCAN+rVV10 potentials and edges of a bulk crystal in our DFT code, 2 runs (2 to 12 atoms): 4 to 8 s each on 16 vCPUs (AMD EPYC, Intel Xeon).", "HSE06 band edges of a bulk crystal in our DFT code, 2 runs (2 to 12 atoms): 5 to 8 s each on 16 vCPUs (AMD EPYC).", "r²SCAN+rVV10 relaxation of a slab in our DFT code, 5 runs (48 to 108 atoms): 29 to 404 s each on 16 vCPUs (AMD EPYC, Intel Xeon).", "r²SCAN+rVV10 single point of a slab in our DFT code, 5 runs (48 to 108 atoms): 20 to 211 s each on 16 vCPUs (AMD EPYC)."]}